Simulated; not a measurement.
{"formula": "Y3Ni2In4", "space_group": "P-6", "property": "plasma frequency and Fermi velocity", "method": {"name": "r²SCAN", "program": "The DFT code and BoltzTraP2 26.3.1", "known_error": "In our tests on 28 metals, its plasma frequencies missed the measured ones by 13% in the median and were mostly too high, most of all in the magnets Fe and FeSn, at 1.7 and 2.6 times the measured."}, "notes": ["BoltzTraP2 interpolated the bands from 126 irreducible k-points. The sums over the Fermi surface are at 300 K, without spin–orbit coupling. The plasma frequency is Drude's, unscreened. All electrons are taken to have one mean free path λ, which isn't calculated. Correlations that make electrons heavier are left out."], "values": {"plasma_frequency_eV": 3.04, "rms_fermi_velocity_1e5_m_per_s": 4.75, "resistivity_times_mean_free_path_1e-16_ohm_m2": 26.1, "lowest_plasma_frequency_eV": 1.6, "highest_plasma_frequency_eV": 4.76, "resistivity_times_mean_free_path_along_best_axis_1e-16_ohm_m2": 11.1, "resistivity_times_mean_free_path_along_worst_axis_1e-16_ohm_m2": 79.6}, "structure": {"cell": {"a": 7.72, "c": 3.771}, "sites": [["Y", "3j", 0.0329, 0.4191, 0], ["Ni", "1a", 0, 0, 0], ["Ni", "1d", "1/3", "2/3", 0.5], ["In", "1f", "2/3", "1/3", 0.5], ["In", "3k", 0.0017, 0.7537, 0.5]], "relaxed_in": "r²SCAN", "starting_structure": "a guess, made by putting other elements into another crystal's structure, and relaxing or resizing it with learned potentials"}, "ground_state": {"method": "r²SCAN", "program": "dft", "energy_above_hull_meV_per_atom": 0, "magnetic_order": "none"}, "notes_on_the_results": {"notes": ["The plasma frequency is 1.60 eV in the ab plane and 4.76 along c, with a root mean square of 3.04. On their own k-mesh, these sums have 0.34 states per eV and atom at the Fermi level.", "The resistivity times λ is 79.6 × 10⁻¹⁶ Ω m² in the ab plane and 11.1 along c, with a harmonic mean of 26.1."]}, "run_times": {"this_property": ["r²SCAN single point with band energies (9 atoms, 275 k-points, bands at 56 k-points): 23 s on 4 vCPUs (AMD EPYC).", "r²SCAN single point with band energies, 2 runs (9 atoms, 275 k-points): 11 s (bands at 126 k-points) and 19 s (bands at 320 k-points) on 16 vCPUs (AMD EPYC).", "BoltzTraP2, band interpolation and Boltzmann transport, 2 runs (9 atoms, 5 bands): 5 s (56 irreducible k-points) and 5 s (126 irreducible k-points) on 4 vCPUs (AMD EPYC).", "Together these used 10 vCPU-minutes."]}}